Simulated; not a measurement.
{"formula": "LiLuF4", "space_group": "I4_1/a", "property": "relaxed structure and ground state", "method": {"name": "revPBE+D3", "program": "dft", "in_general": "The crystal is relaxed with density functional theory in a plane-wave PAW code, using revPBE+D3, with spin. That is revPBE, a GGA functional, with the D3(BJ) correction for dispersion forces. DFT starts from a learned potential's guess (PET-MAD or PET-OMat) where that lies near the starting structure, and from the starting structure too where the guess goes far. A few collinear magnetic orders are tried wherever a moment survives, and the relaxation keeps the starting symmetry unless such an order lowers it. All this is at 0 K, for perfectly ordered crystals, without zero-point energy, spin–orbit coupling or a Hubbard U."}, "structure": {"origin_choice": 2, "cell": {"a": 5.171, "c": 10.653}, "sites": [["Li", "4a", 0, 0.25, 0.125], ["Lu", "4b", 0, 0.25, 0.625], ["F", "16f", 0.168, 0.0323, 0.7943]], "relaxed_in": "revPBE+D3", "starting_structure": "a guess, made by putting other elements into another crystal's structure, and relaxing or resizing it with learned potentials", "before_relaxation": {"space_group": "I4_1/a", "origin_choice": 2, "cell": {"a": 5.132, "c": 10.507}, "sites": [["Li", "4a", 0, 0.25, 0.125], ["Lu", "4b", 0, 0.25, 0.625], ["F", "16f", 0.1673, 0.0328, 0.7937]]}}, "values": {"volume_Å3_per_atom": 11.87, "density_g_per_cm3": 6.01, "formation_energy_eV_per_atom": -3.655, "band_gap_eV": 7.67, "least_direct_gap_eV": 7.73, "magnetic_order": "none"}, "notes_on_the_results": {"notes": ["Relaxed LiLuF₄: space group I4_1/a, 12 atoms in the primitive cell, 11.87 Å³ per atom, 6.01 g/cm³", "Neighbours: Li has 4 F at 1.90 Å [LiF₄ tetrahedron, angles 102 to 126°]. Lu has 8 F (4 at 2.23 and 4 at 2.30 Å) [LuF₈ triangular dodecahedron]. F has 1 Li at 1.90 Å and 2 Lu at 2.23 and 2.30 Å. The shortest Li–Lu distance is 3.66 Å, Li–Li 3.71 Å and Lu–Lu 3.71 Å.", "Formation energy: −3.655 eV per atom, from bcc Li (space group Im-3m), hcp Lu (space group P6_3/mmc) and F₂ molecules.", "Magnetism: no moments survive from a start with parallel spins.", "Band gap (revPBE+D3): 7.67 eV, indirect, from a point near k = (0.24, 0.21, 1) to Γ. The least direct gap is 7.73 eV, at Γ. Here k is in the reciprocal axes of the conventional cell."]}, "run_times": {"this_calculation": ["The learned potential PET-MAD, first guess at the structure, which DFT may not use (12 atoms): 15 s on 4 vCPUs (Intel Xeon).", "revPBE+D3 single point, 2 runs (12 atoms): 12 s (75 k-points, spin-polarised) and 14 s (245 k-points) on 4 vCPUs (Intel Xeon).", "revPBE+D3 relaxation (12 atoms, 75 k-points, 6 steps): 8 s on 4 vCPUs (AMD EPYC).", "revPBE+D3 single point with band energies, 2 runs (12 atoms, 75 k-points): 11 s (bands at 13 k-points) and 25 s (bands at 81 k-points) on 4 vCPUs (Intel Xeon).", "s-dftd3, D3 dispersion energies at several volumes (12 atoms): 1 s on 4 vCPUs (Intel Xeon).", "Together these used 5.7 vCPU-minutes."]}}